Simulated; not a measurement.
{"reaction": "MoO2F2 + TiCl4 → MoO2ClF + TiCl3F", "what": "Exchange of ligands in the gas: F on Mo changes places with Cl on the Ti of TiCl4.", "about": "One reaction of two uncharged molecules in the gas. The first is a precursor for atomic layer or chemical vapour deposition, a fragment of one or the product of its earlier exchanges, and the other a co-reactant, etchant, by-product or radical that it may meet. Such reactions run where doses overlap, and are only analogues of those on a surface. The reaction was listed by rule, so the same pair may react faster in another way, and its molecules may never have been made. Each is taken as a monomer, though some, such as BH3 and many of Al's, dimerise. Formulas show which atoms are joined, and no multiple bonds.", "method": {"program": "PySCF 2.15.1, in Gaussian basis sets with density fitting. Elements beyond Kr have scalar-relativistic core potentials, and lighter ones no relativity.", "search": "The learned potential OrbMol-v2 searched each molecule's shapes, conformers and spins. It sought the path from random guesses with the bonds half made, and by drawing the free molecules together, and followed each saddle down on both sides. Isomers of one complex are taken to interconvert freely.", "structures": "The lowest few forms of each molecule and the lowest path's saddles were relaxed in ωB97X-D3(BJ), in def2-TZVP with def2-SVP on C and H. So were that path's intermediates, and the reactants' complex and the deepest one where the potential binds them by over 34 kJ/mol, in one whole spin. That functional also gave the harmonic vibrations (by finite differences), the dipoles, the Mayer bond orders and the Hirshfeld charges, whose free atoms are spherical, spin-restricted Hartree–Fock ones.", "energies": "Single points on those structures in def2-TZVPD, with no counterpoise correction. ωB97M-V is the main method, and each molecule has the spin that is lowest in it. Open shells are unrestricted, and so is a singlet saddle, pair's complex or molecule with a partly filled d shell, where ωB97X-D3(BJ) finds that lower. Those states were tested for stability only in that functional, from which the others start. The d⁰ molecules of Cr, Ru and Os were tested too, unless a doubt says otherwise, but are taken as open shells only where all four functionals prefer that by 8 kJ/mol or more, since exact exchange favours it. Other singlet molecules are restricted and untested. r²SCAN has no exact exchange, and usually puts barriers too low. Spin–orbit coupling is left out, but for the levels of free O, OH and halogen atoms, which are from separate first-order PBE0 runs in our DFT code.", "CCSD(T)": "On restricted Hartree–Fock orbitals with a frozen core, in def2-TZVPP, plus MP2's change on going to def2-QZVPP. It isn't extrapolated to a complete basis. Transition metals' outer s and p shells, and the d shells of Ga to Br and In to I, are correlated in these valence bases with no counterpoise correction, which overbinds their saddles and complexes (by up to 26 kJ/mol, or 39%, in a few tests in MP2).", "thermal_terms": "Ideal gases at 1 bar, of rigid rotors with unscaled harmonic vibrations, each in one conformer. The entropy of modes under about 100 cm⁻¹ is damped by Grimme's formula. All the methods share these terms."}, "known_errors": ["Against measurements on small molecules, ωB97M-V missed three of our five marks. Its reaction enthalpies are off by 7 kJ/mol on average (8%) in 27 cases with no transition metal, which passed, and by 20 (24%) in 14 with one, which missed. Its 16 rates of abstraction are off threefold on average, which passed. Its 12 other rates are off twentyfold, and their changes between like cases by 106%, which missed. The worst are its only two of transition metals: Ti(NMe2)4 with NH3 is ten million times too slow, for no known reason, and Fe(CO)4 with H2, which changes spin, 20,000 times too fast. Its 20 activation energies are off by 7 kJ/mol (42%), which missed. In that order CCSD(T), which lacks that Ti case, is off by 6%, 16%, elevenfold, eightfold and 21%. Four more cases have no calculated rate. Nearly all the rates are of silanes and germanes, and none is of Mo, W, Ru, Rh or Ir, nor of an exchange between centres, a silylation, an addition to an oxo or a transfer of O.", "In 47 random cases with a rate, most of them small, a separate search from other random starts gave one over ten times higher in 1 (2%), by 300,000 times, and over ten times lower in 2.", "DFT refines only the potential's lowest saddle for a stage, unless that fails. "], "molecules": {"MoO2F2": {"spin": "singlet", "reacting_bonds": ["Mo–F 1.84 Å, order 0.82"], "charges_e": ["Mo +1.10"], "dipole_D": 0.82, "symmetry_number": 2}, "TiCl4": {"spin": "singlet", "reacting_bonds": ["Ti–Cl 2.16 Å, order 1.20"], "dipole_D": 0.0, "symmetry_number": 12}, "MoO2ClF": {"spin": "singlet", "reacting_bonds": ["Mo–Cl 2.24 Å, order 0.99"], "charges_e": ["Mo +0.99"], "dipole_D": 0.95, "symmetry_number": 1}, "TiCl3F": {"spin": "singlet", "reacting_bonds": ["Ti–F 1.73 Å, order 1.03"], "dipole_D": 0.19, "symmetry_number": 3}}, "reaction_enthalpy_at_298_K_kJ_mol": {"ωB97M-V": -25.1, "PW6B95-D3(BJ)": -23.4, "PBE0-D3(BJ)": -24.4, "r²SCAN-D4": -23.5, "CCSD(T)": -22.7, "range": "2.4 kJ/mol, 10% of their mean size", "signs": "agree"}, "of_which_zero_point_kJ_mol": 0.1, "reaction_entropy_at_298_K_J_mol_K": 18.3, "ωB97M-V_reaction_free_energy_at_1_bar_kJ_mol": {"100 °C": -32.0, "200 °C": -33.9, "300 °C": -35.9, "400 °C": -38.0}, "paths": [{"whole_spin": "singlet", "tries": 192, "path": "The lowest found, which DFT didn't confirm whole, so it has no rate. A lower one may exist.", "stages": [{"no_saddle_in_DFT": "The potential has one between the reactants' complex and an intermediate with both the old and the new bonds. DFT converged no saddle from it.", "electronic_energy_of_the_potentials_saddle_over_the_free_reactants_kJ_mol": {"ωB97M-V": -14.9, "PW6B95-D3(BJ)": -18.8, "PBE0-D3(BJ)": -12.1, "r²SCAN-D4": -15.6, "range": "6.7 kJ/mol, 44% of their mean size", "signs": "agree"}}, {"saddle_between": "an intermediate with both the old and the new bonds and the products' complex, by descents in DFT", "imaginary_mode_cm-1": "20i", "enthalpy_over_the_free_reactants_at_298_K_kJ_mol": {"ωB97M-V": -17.8, "PW6B95-D3(BJ)": -20.4, "PBE0-D3(BJ)": -14.6, "r²SCAN-D4": -17.0, "CCSD(T)": -28.0, "range": "13.4 kJ/mol, 69% of their mean size", "signs": "agree"}, "of_which_zero_point_kJ_mol": 3.0, "entropy_at_298_K_J_mol_K": -171.8, "parting": ["Mo–F 2.11 Å, order 0.30", "Ti–Cl 2.46 Å, order 0.56"], "forming": ["Mo–Cl 2.45 Å, order 0.61", "Ti–F 1.96 Å, order 0.43"], "charge_on_the_first_reactants_atoms_e": -0.05, "structure_Å": "Mo 0.00 0.00 0.00; F -0.89 -1.39 1.31; F 0.06 -1.52 -1.04; O -0.50 1.15 -1.08; O 1.57 0.36 0.38; Ti -1.23 -0.86 3.16; Cl -2.27 -2.73 3.46; Cl -1.08 1.20 1.84; Cl 0.75 -1.07 3.96; Cl -2.32 0.34 4.60"}], "lowest_complexes_found": [{"what": "the products' complex", "enthalpy_over_the_free_reactants_at_298_K_kJ_mol": {"ωB97M-V": -29.9, "PW6B95-D3(BJ)": -35.4, "PBE0-D3(BJ)": -30.9, "r²SCAN-D4": -41.1, "range": "11.2 kJ/mol, 33% of their mean size", "signs": "agree"}, "entropy_at_298_K_J_mol_K": -160.2, "parting": ["Mo–F 2.03 Å, order 0.45", "Ti–Cl 4.53 Å, order 0.00"], "forming": ["Mo–Cl 2.25 Å, order 1.10", "Ti–F 2.10 Å, order 0.32"], "other_bonds_between_the_two": ["O–Ti 1.92 Å, order 0.63"], "charge_on_the_first_reactants_atoms_e": 0.03}, {"what": "an intermediate with both the old and the new bonds", "enthalpy_over_the_free_reactants_at_298_K_kJ_mol": {"ωB97M-V": -17.8, "PW6B95-D3(BJ)": -19.8, "PBE0-D3(BJ)": -14.7, "r²SCAN-D4": -17.2, "range": "5.1 kJ/mol, 29% of their mean size", "signs": "agree"}, "entropy_at_298_K_J_mol_K": -159.1, "parting": ["Mo–F 2.05 Å, order 0.35", "Ti–Cl 2.39 Å, order 0.64"], "forming": ["Mo–Cl 2.50 Å, order 0.55", "Ti–F 2.02 Å, order 0.35"], "charge_on_the_first_reactants_atoms_e": -0.04}]}], "doubts": ["Some of these results are doubtful; see the notes after them."], "notes_on_the_results": {"doubts": ["DFT didn't confirm the potential's lowest saddle for a stage of the singlet path, so the one given is from its next, which was up to 39 kJ/mol higher."]}, "run_times": ["search over shapes, conformers and spins, with the learned potential OrbMol-v2, 4 runs (5 atoms): 14 to 18 s each on 4 vCPUs (AMD EPYC, Intel Xeon).", "ωB97X-D3(BJ) relaxations and vibrations, and single points in four functionals, in PySCF, 4 runs (5 atoms): 117 to 186 s each on 8 vCPUs (AMD EPYC).", "search for a reaction's path, with the learned potential OrbMol-v2, 2 runs (10 atoms): 240 to 476 s each on 16 vCPUs (AMD EPYC).", "ωB97X-D3(BJ) saddle search and vibrations, and single points in four functionals, in PySCF, 2 runs (10 atoms): 7,904 to 12,812 s each on 16 vCPUs (AMD EPYC).", "ωB97X-D3(BJ) relaxation of a complex, its vibrations, and single points in four functionals, in PySCF, 2 runs (10 atoms): 1,789 to 2,147 s each on 16 vCPUs (AMD EPYC).", "CCSD(T) in a triple-zeta basis, and MP2 in that and a quadruple-zeta one, in PySCF (10 atoms): 6,637 s on 32 vCPUs (Intel Xeon).", "CCSD(T) in a triple-zeta basis, and MP2 in that and a quadruple-zeta one, in PySCF, 4 runs (5 atoms): 209 to 423 s each on 8 vCPUs (AMD EPYC)."]}